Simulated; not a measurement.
{"series": "Adsorption of the fluoromethanes on a free monolayer of h-BN", "what_changes": "the number of F", "about": "These values are gathered from the members' own records, and the series may have further members that aren't given here. A pair of members is compared in the methods that have both. The methods disagree on it if two put it in opposite orders, each by more than any stated margin, and it's otherwise too close to tell if one is within that margin. Signs are counted likewise. A percentage is null where the mean size is within the margin. Agreement between methods doesn't show that they're right.", "quantities": [{"quantity": "adsorption energy, in eV", "methods_and_checks": ["Plane-wave PAW DFT, with one adsorbate in a periodic slab's cell. A learned potential proposed the poses, r²SCAN+rVV10 relaxed the best, and the other functionals took its lowest structure, which they relaxed again on metals and left as it was elsewhere, so another form may be lower in them. Each value is for the lowest structure found in which the adsorbate stays whole, counted from the clean slab and the free adsorbate, and is negative for binding. A member that reacted in every start, or in effect in its lowest structure, is missing. Reactions weren't searched for and no barrier was calculated, so a member with no remark on a lower product may be only metastable too. Members can also differ in their cell, as each one's coverage shows, and unlike surfaces in their slab's thickness and in how fully they're ended."], "members": [{"member": "CH4", "note": "0.7 per nm²; no bond to the surface; its class is unchecked against measurements", "r²SCAN+rVV10": -0.13, "rev-vdW-DF2": -0.12, "RPBE-D3": -0.13, "HSE06-D3": -0.13, "ωB97M-V": -0.15}, {"member": "CHF3", "note": "0.7 per nm²; no bond to the surface; its class is unchecked against measurements", "r²SCAN+rVV10": -0.21, "rev-vdW-DF2": -0.17, "RPBE-D3": -0.15, "HSE06-D3": -0.16, "ωB97M-V": -0.22}, {"member": "CF4", "note": "0.7 per nm²; no bond to the surface; its class is unchecked against measurements", "r²SCAN+rVV10": -0.21, "rev-vdW-DF2": -0.16, "RPBE-D3": -0.11, "HSE06-D3": -0.13, "ωB97M-V": -0.21}], "agreement": {"margin": 0.05, "all methods": {"on_each_member's_sign": {"agree": 3, "disagree": 0}, "on_each_pair's_order": {"agree": 0, "disagree": 0, "too_close_to_tell": 3}}, "rev-vdW-DF2 against r²SCAN+rVV10": {"on_each_member's_sign": {"agree": 3, "disagree": 0}, "on_each_pair's_order": {"agree": 0, "disagree": 0, "too_close_to_tell": 3}, "mean_difference": 0.0333, "mean_absolute_difference_as_percent_of_the_mean_size": 18.2, "mean_absolute_difference_in_changes_between_members_as_percent_of_their_mean_size": 50.0}, "RPBE-D3 against r²SCAN+rVV10": {"on_each_member's_sign": {"agree": 3, "disagree": 0}, "on_each_pair's_order": {"agree": 0, "disagree": 0, "too_close_to_tell": 3}, "mean_difference": 0.0533, "mean_absolute_difference_as_percent_of_the_mean_size": 29.1, "mean_absolute_difference_in_changes_between_members_as_percent_of_their_mean_size": 125.0}, "HSE06-D3 against r²SCAN+rVV10": {"on_each_member's_sign": {"agree": 3, "disagree": 0}, "on_each_pair's_order": {"agree": 0, "disagree": 0, "too_close_to_tell": 3}, "mean_difference": 0.0433, "mean_absolute_difference_as_percent_of_the_mean_size": 23.6, "mean_absolute_difference_in_changes_between_members_as_percent_of_their_mean_size": 100.0}, "ωB97M-V against r²SCAN+rVV10": {"on_each_member's_sign": {"agree": 3, "disagree": 0}, "on_each_pair's_order": {"agree": 2, "disagree": 0, "too_close_to_tell": 1}, "mean_difference": -0.01, "mean_absolute_difference_as_percent_of_the_mean_size": 5.5, "mean_absolute_difference_in_changes_between_members_as_percent_of_their_mean_size": 25.0}}}]}